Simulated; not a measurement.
{"formula": "Lu11Y5O24", "space_group": "C2", "property": "a calculation that gave no result", "of": {"calculation": "a switching path"}, "method": {"name": "a switching path, for the crystal as relaxed in r²SCAN", "program": "The DFT code for the ground state"}, "notes": ["The remaining notes are on the crystal's structure and ground state.", "The gap in r²SCAN is typically 20 to 30% too narrow, by our tests."], "structure": {"cell": {"a": 14.745, "b": 10.435, "c": 10.433, "beta": 134.96}, "sites": [["Lu", "2a", 0, 0, 0], ["Lu", "2a", 0, 0.5003, 0], ["Lu", "2b", 0, 0.4363, 0.5], ["Lu", "4c", 0.0318, 0.219, 0.7824], ["Lu", "4c", 0.0324, 0.7177, 0.2821], ["Lu", "4c", 0.2493, 0.4687, 0.0307], ["Lu", "4c", 0.2495, 0.4681, 0.5318], ["Y", "2b", 0, 0.9371, 0.5], ["Y", "4c", 0.2494, 0.2176, 0.2493], ["Y", "4c", 0.2491, 0.7194, 0.2482], ["O", "4c", 0.1065, 0.3486, 0.0071], ["O", "4c", 0.1066, 0.5877, 0.5071], ["O", "4c", 0.1064, 0.8488, 0.2059], ["O", "4c", 0.1088, 0.0901, 0.7104], ["O", "4c", 0.1187, 0.6183, 0.9756], ["O", "4c", 0.1195, 0.1182, 0.2631], ["O", "4c", 0.1196, 0.3175, 0.4768], ["O", "4c", 0.1208, 0.8172, 0.766], ["O", "4c", 0.1502, 0.0747, 0.0201], ["O", "4c", 0.15, 0.3626, 0.7804], ["O", "4c", 0.151, 0.5749, 0.2811], ["O", "4c", 0.1527, 0.8593, 0.5208]], "relaxed_in": "r²SCAN", "starting_structure": "a guess, made by putting other elements into another crystal's structure, and relaxing or resizing it with learned potentials"}, "ground_state": {"method": "r²SCAN", "program": "dft", "energy_above_hull_meV_per_atom": 2, "magnetic_order": "none"}, "notes_on_the_results": {"notes": ["The polarisation would be the change from a reference, a non-polar structure halfway to the reversed crystal, and each near one that DFT was given couldn't be relaxed, or changed too far as it relaxed. The search went on to far references, which take a large shear, or a shift of over 1.2 Å for some atom or 0.56 Å as a root mean square. Their paths' values are printed only for comparison, since a real crystal may well not switch by so long a route. A far one, in space group C2/m, lies 363 meV per atom above the crystal. Its unrelaxed path's barrier is 363 meV per atom, and it carries 44.3 μC/cm². A far one, in space group P-1, lies 1.1 meV per atom above the crystal. Its unrelaxed path's barrier is 446 meV per atom, and it carries 0.2 μC/cm². Of six far references that were found, DFT was given only the two that a learned potential, PET-OMat, chose after relaxing each itself. No value here is the potential's."]}, "run_times": {"this_calculation": ["r²SCAN relaxation, 7 runs (40 atoms): from 14 s (18 k-points, 2 steps) to 62 s (3×3×3 k-mesh, 10 steps) on 16 vCPUs (AMD EPYC), summing to 4.0 min.", "r²SCAN single point, 4 runs (40 atoms): from 20 s to 38 s (both of those: 4×4×4 k-mesh) on 16 vCPUs (AMD EPYC), summing to 1.9 min.", "The learned potential PET-OMat, screening of polarisation-switching paths (40 atoms, 6 paths): 85 s on 4 vCPUs (AMD EPYC).", "r²SCAN single point with band energies, 4 runs (40 atoms): from 12 s (18 k-points, bands at 5 k-points) to 51 s (3×3×3 k-mesh, bands at 80 k-points) on 16 vCPUs (AMD EPYC), summing to 1.7 min.", "r²SCAN single point with Berry-phase polarisation, 21 runs (40 atoms, 3×3×3 k-mesh): 17 to 31 s each on 16 vCPUs, summing to 8.1 min.", "Together these used 4.3 vCPU-hours."]}}